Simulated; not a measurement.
{"material": "I4/mmm Sr₂TiO₄(001) on P-4m2 CdZnTe₂(001) [zincblende (100)]", "family": "junctions of semiconductors and insulators", "design": {"substrate": "CdZnTe2", "film": "Sr2TiO4", "fit": 1}, "method": "One abrupt interface between two stoichiometric slabs in vacuum, at 0 K, with the film strained to the substrate. Indices are on the axes of each space group's standard setting. Each crystal was relaxed beforehand in r²SCAN+rVV10 in VASP. The learned potential PET-MAD ranked its faces and endings, and with D3 chose the arrangement, and but for magnetic metals and some other magnets set the film's thinning and inner displacements and each slab's far face, which DFT holds as they are. r²SCAN+rVV10 in our DFT code (PAW, 480 eV, dipole correction) relaxed up to 6 Å on each side of the interface, and the same atoms of each slab alone, for up to three pairs of endings. The values are those of the pair with the highest work of separation less the cost of its two cuts, which is the potential's less what the bare slabs gain in DFT. Band edges are those of the unstrained bulk crystals in HSE06, plus any spin–orbit shift from r²SCAN in VASP, lined up by the atoms' potentials in each slab's middle, and followed to the interface along any field there.", "check_against_measurements": {"summary": "The valence offsets were compared with published measurements on 103 pairs, whatever face was measured, and the conduction offsets on 40, many of them derived from measured gaps. They were 0.91 and 0.93 eV off (root mean square). Half of the valence offsets were within 0.38 eV, but 19 missed by over 1 eV, and the worst by 3.9 eV. Sorted afterwards, those with a face that is said to be made neutral by a partly filled plane, or with a warning of a field, did no better than predicting no change, and those with a gap of over 6 eV were about 1.2 eV off. The work and the dipole are unchecked. About a fifth of the library was added after this comparison: most of its magnets, ordered alloys and semimetals, every crystal of over 24 atoms, and those with Pr, Nd or a noble gas.", "properties": {"valence offset": {"bar": "missed, with a mean error in a change of 0.92 eV, against a bar of 0.35 and 1.76 for predicting no change", "least_change_taken_as_resolved": "0.95 eV"}, "conduction offset": {"bar": "missed, with a mean error in a change of 0.70 eV, against a bar of 0.35 and 1.42 for predicting no change", "least_change_taken_as_resolved": "0.95 eV"}}}, "warnings": ["Under this face, CdZnTe₂'s ordered cell has planes with unlike shares of Cd and Zn, where a random alloy's are alike. So its bare levels and the values belong to this ordering and ending, and needn't be the alloy's.", "CdZnTe₂ is a small ordered cell, which stands for a crystal whose mixed atoms are usually disordered. Its gap and band edges may differ from a random one's by a few tenths of an eV.", "Nothing tests how far the two crystals would react in time, or whether this interface could be grown. Other faces, endings or oxygen contents can give very different values."], "caution": "Some of these results are doubtful; see the notes after them.", "substrate": {"formula": "CdZnTe2", "space_group": "P-4m2", "lattice_lengths_A": [4.431, 4.431, 6.381], "face": "(001)", "cells_in_the_ending": 2, "outer_planes_before_relaxing": "Zn, Te₂ at 1.5 Å", "on_the_relaxed_bare_face": "each element's outermost atom lies at a depth of 0.0 Å for Zn, 0.0 Å for Te and 1.8 Å for Cd", "hse06_gap_eV": 1.53, "r2scan_rvv10_gap_without_spin_orbit_coupling_eV": 1.36, "spin_orbit_coupling_included": true, "bare_ionisation_energy_eV": 5.2, "bare_electron_affinity_eV": 3.67}, "film": {"formula": "Sr2TiO4", "space_group": "I4/mmm", "lattice_lengths_A": [3.881, 3.881, 12.579], "face": "(001)", "cells_in_the_ending": 1, "outer_planes_before_relaxing": "SrO, TiO₂ at 2.0 Å", "on_the_relaxed_bare_face": "each element's outermost atom lies at a depth of 0.0 Å for O, 0.2 Å for Sr and 1.9 Å for Ti", "note": "The lattice lengths are the unstrained crystal's, and the bare levels the strained film's.", "hse06_gap_eV": 3.53, "r2scan_rvv10_gap_without_spin_orbit_coupling_eV": 2.43, "spin_orbit_coupling_included": true, "bare_ionisation_energy_eV": 4.94, "bare_electron_affinity_eV": 1.4}, "fit": "5 cells of Sr₂TiO₄(001) on 4 of CdZnTe₂(001), with [120] along [010], in 78.5 Å² and 169 atoms; the film is strained by +2.1% and +2.1% in the plane and −1.1% along its normal", "values": {"valence_offset_eV": -2.23, "conduction_offset_eV": -0.23, "work_of_separation_J_per_m2": 0.78, "shortest_distance_across_A": 1.9, "interface_dipole_eV": -2.49, "alignment": "staggered (type II), with the lower conduction edge in Sr₂TiO₄ and the higher valence edge in CdZnTe₂"}, "standard_errors": {}, "definitions": {"valence_offset_eV": "The film's valence edge less the substrate's.", "conduction_offset_eV": "The film's conduction edge less the substrate's.", "work_of_separation_J_per_m2": "The energy to part the interface into two relaxed slabs, with the film still strained.", "shortest_distance_across_A": "The shortest distance between an atom of the substrate and one of the film.", "interface_dipole_eV": "How far joining raises the film's levels against the substrate's, from where a common vacuum level puts them."}, "search": ["the learned potential PET-MAD, with D3's dispersion, relaxed 32 placings, and has a work of separation of 0.80 J/m² for this one", "CdZnTe₂(001) is made neutral by a partly filled outer plane, and ends, before relaxing and in 2 cells of its face, in Zn, Te₂ at 1.5 Å", "Sr₂TiO₄ ends, before relaxing and in one cell of its face, in SrO, TiO₂ at 2.0 Å", "CdZnTe₂'s indices are on its ordered cell's axes, and its (001) is the (100) face of its parent zincblende"], "other_endings": [], "bonding": "shortest distance across 1.90 Å (O–Zn, the film's atom first); contacts within 1.17 times their covalent radii and 0.7 Å of both atoms' shortest: O–Zn 2.5 per nm² at 1.90 Å, Sr–Te 7.6 per nm² at 3.28–3.69 Å", "structure": {"cell_A": [[0.0, 8.861, 0.0], [-8.861, 0.0, 0.0], [0.0, 0.0, 56.0]], "symbols": "Zn Te Te Cd Cd Te Te Zn Zn Te Te Cd Cd Te Te Zn Zn Te Te Cd Cd Te Te Zn Zn Te Te Cd Cd Te Te Zn Zn Te Te Cd Cd Te Te Zn Zn Te Te Cd Cd Te Te Zn Zn Te Te Cd Cd Te Te Zn Zn Te Te Cd Cd Te Te Zn O Sr Ti O O Sr O O Sr Ti O O Sr O O Sr Ti O O Sr O O Sr Ti O O Sr O O Sr Ti O O Sr O O Sr Ti O O Sr O O Sr Ti O O Sr O O Sr Ti O O Sr O O Sr Ti O O Sr O O Sr Ti O O Sr O O Sr Ti O O Sr O O Sr Ti O O Sr O O Sr Ti O O Sr O O Sr Ti O O Sr O O Sr Ti O O Sr O", "substrate_atoms": 64, "positions_from_the_learned_potential_A": [[-6.64, 2.22, 7.05], [-6.64, 4.67, 7.05], [-2.21, 4.21, 7.05], [-8.85, 8.86, 8.83], [-8.85, 4.43, 8.83], [-0.01, 6.64, 10.57], [-8.85, 2.21, 10.57], [-6.65, 2.22, 12.02], [-6.65, 6.65, 12.02], [-6.65, 4.43, 13.49], [-2.22, 4.43, 13.49], [0.0, 0.0, 15.21], [0.0, 4.43, 15.21], [0.0, 6.65, 16.94], [0.0, 2.22, 16.94], [-6.65, 2.22, 18.4], [-6.65, 6.65, 18.4], [-6.65, 4.43, 19.87], [-2.22, 4.43, 19.87], [0.0, 0.0, 21.59], [0.0, 4.43, 21.59], [0.0, 6.65, 23.32], [0.0, 2.22, 23.32], [-6.65, 2.22, 24.78], [-6.65, 6.65, 24.78], [-6.58, 4.43, 26.19], [-2.25, 4.43, 26.19], [-0.01, 8.8, 27.99], [-8.84, 4.35, 27.8], [-0.45, 6.49, 29.57], [-8.42, 2.23, 29.6], [-7.08, 5.8, 30.64], [-2.21, 6.65, 7.05], [-2.21, 0.24, 7.05], [-6.64, 8.64, 7.05], [-4.42, 4.43, 8.83], [-4.42, 8.86, 8.83], [-4.44, 2.21, 10.57], [-4.42, 6.64, 10.57], [-2.22, 6.65, 12.02], [-2.22, 2.22, 12.02], [-2.22, 0.0, 13.49], [-6.65, 0.0, 13.49], [-4.43, 4.43, 15.21], [-4.43, 0.0, 15.21], [-4.43, 2.22, 16.94], [-4.43, 6.65, 16.94], [-2.22, 6.65, 18.4], [-2.22, 2.22, 18.4], [-2.22, 0.0, 19.87], [-6.65, 0.0, 19.87], [-4.43, 4.43, 21.59], [-4.43, 0.0, 21.59], [-4.43, 2.22, 23.32], [-4.43, 6.65, 23.32], [-2.22, 6.65, 24.78], [-2.22, 2.22, 24.78], [-2.26, 8.85, 26.28], [-6.63, 0.0, 26.28], [-4.41, 4.46, 27.98], [-4.44, 0.02, 28.12], [-4.15, 2.35, 29.81], [-4.72, 6.57, 29.83], [-1.77, 3.07, 30.62], [-7.11, 5.32, 48.95], [-4.41, 4.46, 48.77], [-7.07, 5.34, 47.04], [-6.2, 3.56, 47.03], [-5.32, 6.21, 47.03], [-4.42, 4.45, 45.22], [-7.1, 5.32, 45.05], [-4.43, 4.45, 42.77], [-7.09, 5.33, 42.6], [-4.43, 4.45, 40.8], [-5.32, 6.22, 40.8], [-6.2, 3.56, 40.8], [-7.09, 5.33, 39.01], [-4.43, 4.44, 38.83], [-7.09, 5.3, 36.49], [-4.43, 4.45, 36.36], [-7.11, 5.35, 34.6], [-6.19, 3.58, 34.53], [-5.33, 6.22, 34.52], [-4.43, 4.47, 32.7], [-1.8, 3.58, 32.46], [-3.56, 7.09, 48.95], [-0.87, 6.23, 48.77], [-3.53, 7.11, 47.04], [-2.66, 5.33, 47.03], [-1.78, 7.99, 47.03], [-0.88, 6.22, 45.22], [-3.56, 7.1, 45.05], [-0.88, 6.22, 42.77], [-3.54, 7.1, 42.6], [-0.88, 6.22, 40.8], [-1.77, 7.99, 40.8], [-2.66, 5.33, 40.8], [-3.54, 7.1, 39.01], [-0.88, 6.22, 38.83], [-3.51, 7.01, 36.58], [-0.93, 6.28, 36.37], [-3.59, 7.11, 34.58], [-2.66, 5.29, 34.53], [-1.75, 8.01, 34.66], [-0.97, 6.28, 32.79], [-7.05, 5.28, 32.47], [-5.33, 1.78, 48.95], [-2.64, 0.91, 48.77], [-5.3, 1.8, 47.04], [-4.43, 0.02, 47.03], [-3.55, 2.67, 47.03], [-2.65, 0.91, 45.22], [-5.33, 1.78, 45.05], [-2.66, 0.9, 42.77], [-5.31, 1.79, 42.6], [-2.66, 0.9, 40.8], [-3.54, 2.67, 40.8], [-4.43, 0.01, 40.8], [-5.31, 1.79, 39.01], [-2.66, 0.9, 38.83], [-5.3, 1.85, 36.58], [-2.66, 0.88, 36.38], [-5.32, 1.81, 34.58], [-4.43, 0.0, 34.68], [-3.52, 2.67, 34.52], [-2.75, 0.81, 32.78], [-8.81, 8.85, 32.71], [-1.79, 3.55, 48.95], [-7.96, 2.68, 48.77], [-1.76, 3.57, 47.04], [-0.88, 1.79, 47.03], [-0.01, 4.44, 47.03], [-7.96, 2.68, 45.22], [-1.79, 3.55, 45.05], [-7.97, 2.67, 42.77], [-1.77, 3.56, 42.6], [-7.97, 2.67, 40.8], [-8.86, 4.44, 40.8], [-0.88, 1.79, 40.8], [-1.77, 3.56, 39.01], [-7.97, 2.67, 38.83], [-1.76, 3.55, 36.49], [-7.96, 2.64, 36.37], [-1.78, 3.56, 34.59], [-0.9, 1.81, 34.53], [-8.86, 4.44, 34.49], [-7.91, 2.65, 32.79], [-5.39, 1.63, 32.75], [-0.02, 0.01, 48.95], [-6.18, 8.0, 48.77], [-8.85, 0.02, 47.04], [-7.97, 7.1, 47.03], [-7.1, 0.9, 47.03], [-6.19, 8.0, 45.22], [-0.01, 0.01, 45.05], [-6.2, 7.99, 42.77], [-8.86, 0.02, 42.6], [-6.2, 7.99, 40.8], [-7.09, 0.9, 40.8], [-7.97, 7.1, 40.8], [-8.86, 0.02, 39.01], [-6.2, 7.99, 38.83], [-8.84, 0.01, 36.59], [-6.23, 8.04, 36.38], [-0.03, 0.04, 34.55], [-7.96, 7.07, 34.56], [-7.1, 0.91, 34.66], [-6.23, 8.12, 32.77], [-3.42, 7.22, 32.75]], "relaxed_positions_A": [[-6.64, 2.22, 7.05], [-6.64, 4.67, 7.05], [-2.21, 4.21, 7.05], [-8.85, 8.86, 8.83], [-8.85, 4.43, 8.83], [-0.01, 6.64, 10.57], [-8.85, 2.21, 10.57], [-6.65, 2.22, 12.02], [-6.65, 6.65, 12.02], [-6.65, 4.43, 13.49], [-2.22, 4.43, 13.49], [0.0, 0.0, 15.21], [0.0, 4.43, 15.21], [0.0, 6.65, 16.94], [0.0, 2.22, 16.94], [-6.65, 2.22, 18.4], [-6.65, 6.65, 18.4], [-6.65, 4.43, 19.87], [-2.22, 4.43, 19.87], [0.0, 0.0, 21.59], [0.0, 4.43, 21.59], [0.0, 6.65, 23.32], [0.0, 2.22, 23.32], [-6.65, 2.22, 24.78], [-6.65, 6.65, 24.78], [-6.59, 4.43, 26.2], [-2.25, 4.43, 26.2], [-0.01, 8.83, 27.97], [-8.85, 4.39, 27.8], [-0.44, 6.53, 29.57], [-8.45, 2.26, 29.58], [-7.07, 5.8, 30.64], [-2.21, 6.65, 7.05], [-2.21, 0.24, 7.05], [-6.64, 8.64, 7.05], [-4.42, 4.43, 8.83], [-4.42, 8.86, 8.83], [-4.44, 2.21, 10.57], [-4.42, 6.64, 10.57], [-2.22, 6.65, 12.02], [-2.22, 2.22, 12.02], [-2.22, 0.0, 13.49], [-6.65, 0.0, 13.49], [-4.43, 4.43, 15.21], [-4.43, 0.0, 15.21], [-4.43, 2.22, 16.94], [-4.43, 6.65, 16.94], [-2.22, 6.65, 18.4], [-2.22, 2.22, 18.4], [-2.22, 0.0, 19.87], [-6.65, 0.0, 19.87], [-4.43, 4.43, 21.59], [-4.43, 0.0, 21.59], [-4.43, 2.22, 23.32], [-4.43, 6.65, 23.32], [-2.22, 6.65, 24.78], [-2.22, 2.22, 24.78], [-2.26, 8.86, 26.28], [-6.62, 0.0, 26.29], [-4.42, 4.46, 27.97], [-4.44, 0.02, 28.11], [-4.17, 2.33, 29.8], [-4.71, 6.58, 29.8], [-1.8, 3.07, 30.63], [-7.11, 5.32, 48.96], [-4.42, 4.45, 48.77], [-7.08, 5.34, 47.04], [-6.2, 3.56, 47.03], [-5.33, 6.21, 47.03], [-4.42, 4.45, 45.22], [-7.1, 5.32, 45.05], [-4.43, 4.44, 42.77], [-7.09, 5.33, 42.6], [-4.43, 4.44, 40.8], [-5.32, 6.21, 40.8], [-6.2, 3.56, 40.8], [-7.09, 5.33, 39.01], [-4.43, 4.44, 38.83], [-7.09, 5.3, 36.52], [-4.44, 4.45, 36.37], [-7.11, 5.35, 34.63], [-6.19, 3.58, 34.54], [-5.33, 6.21, 34.54], [-4.43, 4.47, 32.71], [-1.79, 3.59, 32.46], [-3.56, 7.09, 48.96], [-0.87, 6.22, 48.77], [-3.53, 7.11, 47.04], [-2.66, 5.33, 47.03], [-1.78, 7.98, 47.03], [-0.88, 6.22, 45.22], [-3.56, 7.09, 45.05], [-0.89, 6.22, 42.77], [-3.54, 7.1, 42.6], [-0.89, 6.22, 40.8], [-1.77, 7.99, 40.8], [-2.66, 5.33, 40.8], [-3.54, 7.1, 39.01], [-0.89, 6.21, 38.83], [-3.51, 7.0, 36.59], [-0.93, 6.27, 36.38], [-3.59, 7.11, 34.6], [-2.66, 5.29, 34.55], [-1.76, 8.0, 34.67], [-0.96, 6.26, 32.8], [-7.05, 5.27, 32.46], [-5.34, 1.77, 48.96], [-2.64, 0.91, 48.77], [-5.3, 1.79, 47.04], [-4.43, 0.01, 47.03], [-3.55, 2.67, 47.03], [-2.65, 0.9, 45.22], [-5.33, 1.78, 45.05], [-2.66, 0.9, 42.77], [-5.32, 1.78, 42.6], [-2.66, 0.9, 40.8], [-3.55, 2.67, 40.8], [-4.43, 0.01, 40.8], [-5.32, 1.78, 39.01], [-2.66, 0.9, 38.83], [-5.3, 1.85, 36.6], [-2.66, 0.88, 36.39], [-5.33, 1.81, 34.59], [-4.43, -0.0, 34.7], [-3.52, 2.67, 34.53], [-2.74, 0.8, 32.79], [-8.81, 8.84, 32.72], [-1.79, 3.55, 48.96], [-7.96, 2.68, 48.77], [-1.76, 3.57, 47.04], [-0.89, 1.78, 47.03], [-0.01, 4.44, 47.03], [-7.97, 2.68, 45.22], [-1.79, 3.55, 45.05], [-7.98, 2.67, 42.77], [-1.77, 3.56, 42.6], [-7.98, 2.67, 40.8], [-8.86, 4.44, 40.8], [-0.89, 1.78, 40.8], [-1.77, 3.56, 39.01], [-7.98, 2.67, 38.83], [-1.75, 3.55, 36.51], [-7.96, 2.63, 36.38], [-1.79, 3.56, 34.62], [-0.9, 1.8, 34.54], [-8.85, 4.44, 34.51], [-7.93, 2.66, 32.8], [-5.37, 1.62, 32.76], [-0.02, 0.0, 48.96], [-6.19, 8.0, 48.77], [-8.85, 0.02, 47.04], [-7.98, 7.1, 47.03], [-7.1, 0.89, 47.03], [-6.19, 7.99, 45.22], [-0.02, 0.01, 45.05], [-6.2, 7.99, 42.77], [-8.86, 0.01, 42.6], [-6.2, 7.99, 40.8], [-7.09, 0.9, 40.8], [-7.98, 7.1, 40.8], [-8.86, 0.01, 39.01], [-6.2, 7.99, 38.83], [-8.84, 0.01, 36.6], [-6.24, 8.03, 36.39], [-0.03, 0.04, 34.56], [-7.95, 7.06, 34.57], [-7.1, 0.91, 34.67], [-6.23, 8.1, 32.8], [-3.42, 7.2, 32.77]], "largest_force_eV_per_A": 0.04}, "notes_on_the_results": {"known_limit": "Our DFT code often warns that a k-mesh, which is shifted off Γ, lacks the crystal's symmetry. For 107 bulk crystals with that warning, the HSE06 gaps were within 0.1 eV of VASP's. Its effect on the slabs is untested. ", "warnings": ["CdZnTe₂'s bare levels, and so the dipole, are those of its partly filled plane, and may be far from a real surface's. So may the line-up, where the crystals hardly bond.", "Alone, the slab of CdZnTe₂ has rearranged, moving an atom of Zn by 1.4 Å. Its bare levels are that slab's, and the work is measured against it."]}, "run_times": ["structure search with the learned potential PET-MAD and D3 (169 atoms): 224 s on 16 vCPUs (AMD EPYC).", "r²SCAN+rVV10 potentials and edges of a bulk crystal in our DFT code, 2 runs (4 to 7 atoms): 4 to 5 s each on 16 vCPUs (AMD EPYC).", "HSE06 band edges of a bulk crystal in our DFT code, 2 runs (4 to 7 atoms): 5 to 8 s each on 16 vCPUs (AMD EPYC).", "r²SCAN+rVV10 relaxation of a slab in our DFT code, 3 runs (64 to 169 atoms): 89 to 477 s each on 16 vCPUs (AMD EPYC).", "r²SCAN+rVV10 single point of a slab in our DFT code (169 atoms): 286 s on 60 vCPUs (AMD EPYC).", "r²SCAN+rVV10 single point of a slab in our DFT code, 2 runs (64 to 105 atoms): 121 to 156 s each on 16 vCPUs (AMD EPYC)."]}